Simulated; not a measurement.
{"formula": "Lu3Y5O12", "space_group": "P1", "property": "dielectric response", "method": {"name": "r²SCAN perturbation theory, at 0 K", "program": "dft", "known_error": "In our tests against measurements, in r²SCAN, electronic permittivities of main-group and closed-shell compounds were typically 4% too high (65 crystals), and static ones under 20 were 4% off (85, mostly measured at room temperature)."}, "notes": ["The indices and the reflectance, at normal incidence, hold well below the gap and above the vibrations, and the polarisability is by Clausius and Mossotti's relation. A single permittivity is a mean over directions, and the single index and the reflectance follow from the mean electronic permittivity. The principal indices are listed lowest first, and the birefringence is their spread.", "Tensors have x along a and y in the plane of a and b, and a Born tensor is that of the atom at its site's listed position, with a row for each direction of the field. An element's sites are numbered in the structure's order.", "The listed frequencies are harmonic, at Γ and transverse, with each degenerate set given once. Stability away from Γ wasn't calculated.", "The static permittivity is for a cell that keeps its shape, so it leaves out any part from a piezoelectric strain.", "The remaining notes are on the crystal's structure and ground state.", "The gap in r²SCAN is typically 20 to 30% too narrow, by our tests."], "structure": {"cell": {"a": 9.106, "b": 9.097, "c": 9.114, "alpha": 109.45, "beta": 109.54, "gamma": 109.42}, "sites": [["Lu", "1a", 0, 0, 0], ["Lu", "1a", 0.0335, 0.8156, 0.2806], ["Lu", "1a", 0.2481, 0.7827, 0.9656], ["Lu", "1a", 0.314, 0.2822, 0.5297], ["Lu", "1a", 0.533, 0.7504, 0.7176], ["Lu", "1a", 0.8152, 0.2813, 0.0314], ["Y", "1a", 0.0323, 0.315, 0.782], ["Y", "1a", 0.0653, 0.564, 0.4988], ["Y", "1a", 0.2815, 0.5325, 0.2494], ["Y", "1a", 0.2835, 0.0317, 0.7475], ["Y", "1a", 0.5009, 0.5013, 0.9977], ["Y", "1a", 0.5302, 0.2482, 0.2148], ["Y", "1a", 0.5627, 0.0638, 0.4984], ["Y", "1a", 0.7519, 0.7831, 0.4685], ["Y", "1a", 0.7823, 0.5343, 0.7528], ["Y", "1a", 0.7819, 0.0306, 0.2456], ["O", "1a", 0.0103, 0.5241, 0.7083], ["O", "1a", 0.0131, 0.7931, 0.5188], ["O", "1a", 0.026, 0.7645, 0.0243], ["O", "1a", 0.0384, 0.5629, 0.2333], ["O", "1a", 0.0533, 0.2588, 0.0108], ["O", "1a", 0.0565, 0.0769, 0.2795], ["O", "1a", 0.2403, 0.2614, 0.7339], ["O", "1a", 0.2458, 0.0407, 0.9849], ["O", "1a", 0.2727, 0.4885, 0.4783], ["O", "1a", 0.2932, 0.5785, 0.0209], ["O", "1a", 0.3095, 0.0199, 0.5048], ["O", "1a", 0.3288, 0.8035, 0.7645], ["O", "1a", 0.5073, 0.9856, 0.2133], ["O", "1a", 0.5105, 0.8033, 0.4935], ["O", "1a", 0.5218, 0.5017, 0.2592], ["O", "1a", 0.5402, 0.3045, 0.4786], ["O", "1a", 0.5511, 0.5452, 0.7886], ["O", "1a", 0.5562, 0.2713, 0.9763], ["O", "1a", 0.7394, 0.0008, 0.9742], ["O", "1a", 0.7563, 0.7614, 0.2058], ["O", "1a", 0.7706, 0.2926, 0.7839], ["O", "1a", 0.7958, 0.7757, 0.7222], ["O", "1a", 0.8136, 0.3018, 0.2888], ["O", "1a", 0.8238, 0.0638, 0.518]], "relaxed_in": "r²SCAN", "starting_structure": "a guess, made by putting other elements into another crystal's structure, and relaxing or resizing it with learned potentials"}, "values": {"static_permittivity": 12.8, "electronic_permittivity": 3.79, "ionic_permittivity": 9.0, "refractive_index": 1.95, "principal_refractive_indices": [1.946, 1.948, 1.949], "birefringence": 0.002, "reflectance_below_the_gap": 0.103, "electronic_polarisability_Å3_per_formula_unit": 33.4, "static_permittivity_tensor": [[12.8, 0, 0], [0, 12.9, 0], [0, 0, 12.7]], "electronic_permittivity_tensor": [[3.79, 0, 0], [0, 3.8, 0], [0, 0, 3.79]], "born_charges_e": [{"site": "Lu1", "mean": 3.52, "tensor": [[3.78, -0.33, -0.11], [-0.33, 3.55, 0.09], [-0.15, 0.11, 3.24]]}, {"site": "Lu2", "mean": 3.52, "tensor": [[3.25, -0.13, 0.02], [-0.1, 3.75, -0.31], [0.01, -0.33, 3.56]]}, {"site": "Lu3", "mean": 3.53, "tensor": [[3.32, 0.11, 0.11], [0.07, 3.88, 0.25], [0.09, 0.22, 3.39]]}, {"site": "Lu4", "mean": 3.52, "tensor": [[3.24, 0.09, 0.12], [0.06, 3.92, 0.29], [0.1, 0.25, 3.41]]}, {"site": "Lu5", "mean": 3.52, "tensor": [[3.75, 0.07, 0.32], [0.03, 3.26, 0.1], [0.33, 0.12, 3.54]]}, {"site": "Lu6", "mean": 3.53, "tensor": [[3.76, 0.23, -0.19], [0.26, 3.43, -0.2], [-0.17, -0.17, 3.39]]}, {"site": "Y1", "mean": 3.65, "tensor": [[3.88, 0.07, 0.25], [0.03, 3.39, 0.1], [0.27, 0.12, 3.67]]}, {"site": "Y2", "mean": 3.65, "tensor": [[3.4, 0.04, -0.14], [0.04, 3.44, 0.1], [-0.11, 0.08, 4.1]]}, {"site": "Y3", "mean": 3.78, "tensor": [[4.05, 0.4, 0.04], [0.4, 3.08, -0.01], [0, -0.02, 4.22]]}, {"site": "Y4", "mean": 3.79, "tensor": [[2.92, 0.03, 0.03], [0.03, 4.21, -0.06], [0.01, -0.01, 4.24]]}, {"site": "Y5", "mean": 3.65, "tensor": [[3.41, 0.08, -0.12], [0.08, 3.46, 0.07], [-0.09, 0.05, 4.09]]}, {"site": "Y6", "mean": 3.65, "tensor": [[3.43, -0.14, -0.02], [-0.1, 3.85, -0.28], [-0.04, -0.3, 3.66]]}, {"site": "Y7", "mean": 3.65, "tensor": [[3.91, -0.28, -0.08], [-0.28, 3.68, 0.05], [-0.11, 0.08, 3.36]]}, {"site": "Y8", "mean": 3.65, "tensor": [[3.91, 0.25, -0.2], [0.27, 3.5, -0.21], [-0.18, -0.18, 3.54]]}, {"site": "Y9", "mean": 3.8, "tensor": [[4.12, -0.22, 0.37], [-0.18, 3.94, 0.52], [0.4, 0.49, 3.33]]}, {"site": "Y10", "mean": 3.79, "tensor": [[4.08, -0.19, -0.36], [-0.23, 3.94, -0.51], [-0.33, -0.52, 3.36]]}, {"site": "O1", "mean": -2.44, "tensor": [[-2.43, -0.23, 0.13], [-0.17, -2.52, 0.18], [0.17, 0.28, -2.38]]}, {"site": "O2", "mean": -2.45, "tensor": [[-2.75, 0.18, -0.23], [0.09, -2.27, -0.01], [-0.17, 0.01, -2.32]]}, {"site": "O3", "mean": -2.4, "tensor": [[-2.38, -0.04, 0.24], [-0.1, -2.19, 0.1], [0.34, 0.01, -2.63]]}, {"site": "O4", "mean": -2.4, "tensor": [[-2.34, 0.22, 0.12], [0.23, -2.64, -0.3], [0.06, -0.17, -2.23]]}, {"site": "O5", "mean": -2.42, "tensor": [[-2.19, 0.03, -0.02], [-0.1, -2.85, 0.03], [-0.03, -0.04, -2.22]]}, {"site": "O6", "mean": -2.4, "tensor": [[-2.33, 0.01, -0.26], [-0.05, -2.14, -0.13], [-0.24, 0, -2.71]]}, {"site": "O7", "mean": -2.42, "tensor": [[-2.71, 0.08, 0.31], [0.08, -2.28, -0.01], [0.2, 0, -2.27]]}, {"site": "O8", "mean": -2.42, "tensor": [[-2.75, -0.29, -0.02], [-0.17, -2.29, 0.02], [0.04, 0.05, -2.21]]}, {"site": "O9", "mean": -2.42, "tensor": [[-2.36, 0.22, -0.08], [0.32, -2.61, 0.23], [-0.07, 0.14, -2.29]]}, {"site": "O10", "mean": -2.43, "tensor": [[-2.37, 0.21, -0.08], [0.31, -2.62, 0.23], [-0.07, 0.15, -2.28]]}, {"site": "O11", "mean": -2.43, "tensor": [[-2.71, -0.3, -0.08], [-0.19, -2.3, 0], [-0.04, 0.02, -2.28]]}, {"site": "O12", "mean": -2.4, "tensor": [[-2.75, 0.08, 0.32], [0.07, -2.23, -0.02], [0.18, 0, -2.23]]}, {"site": "O13", "mean": -2.43, "tensor": [[-2.39, -0.01, -0.26], [-0.07, -2.19, -0.13], [-0.25, -0.01, -2.7]]}, {"site": "O14", "mean": -2.43, "tensor": [[-2.15, 0, -0.04], [-0.12, -2.84, 0.09], [-0.02, 0.04, -2.29]]}, {"site": "O15", "mean": -2.45, "tensor": [[-2.43, 0.21, 0.11], [0.21, -2.63, -0.26], [0.06, -0.17, -2.29]]}, {"site": "O16", "mean": -2.42, "tensor": [[-2.43, -0.05, 0.22], [-0.11, -2.19, 0.05], [0.3, 0, -2.65]]}, {"site": "O17", "mean": -2.43, "tensor": [[-2.39, -0.2, 0.1], [-0.16, -2.57, 0.21], [0.13, 0.31, -2.33]]}, {"site": "O18", "mean": -2.43, "tensor": [[-2.76, 0.18, -0.25], [0.07, -2.24, 0], [-0.17, 0.01, -2.29]]}, {"site": "O19", "mean": -2.4, "tensor": [[-2.17, -0.03, -0.01], [0.03, -2.4, -0.26], [0.1, -0.32, -2.64]]}, {"site": "O20", "mean": -2.43, "tensor": [[-2.45, -0.17, -0.18], [-0.21, -2.52, -0.19], [-0.28, -0.25, -2.32]]}, {"site": "O21", "mean": -2.43, "tensor": [[-2.18, 0.01, 0.03], [0.07, -2.39, 0.3], [-0.08, 0.24, -2.7]]}, {"site": "O22", "mean": -2.42, "tensor": [[-2.17, 0.02, 0.01], [0.07, -2.37, 0.25], [-0.08, 0.2, -2.72]]}, {"site": "O23", "mean": -2.45, "tensor": [[-2.4, -0.16, -0.14], [-0.22, -2.56, -0.18], [-0.21, -0.25, -2.38]]}, {"site": "O24", "mean": -2.45, "tensor": [[-2.2, -0.02, 0.03], [0.03, -2.44, -0.22], [0.1, -0.26, -2.71]]}], "infrared_active_frequencies_cm-1": [100, 101, 103, 105, 105, 106, 108, 109, 112, 114, 114, 123, 131, 131, 138, 142, 143, 146, 146, 149, 153, 157, 162, 164, 166, 171, 172, 176, 179, 185, 198, 202, 209, 209, 215, 222, 224, 227, 230, 236, 236, 240, 272, 275, 277, 284, 287, 294, 310, 311, 312, 313, 316, 317, 320, 321, 323, 326, 327, 328, 330, 332, 333, 350, 350, 352, 353, 354, 354, 357, 361, 363, 366, 369, 370, 379, 383, 383, 386, 388, 396, 401, 402, 403, 404, 414, 416, 417, 431, 439, 440, 441, 447, 461, 465, 465, 473, 474, 476, 491, 493, 496, 517, 531, 534, 537, 562, 564, 565, 571, 578, 580, 592, 594, 597, 600, 601], "permittivity_that_each_adds": [0.01, 0.0, 0.01, 0.0, 0.0, 0.0, 0.0, 0.0, 0.0, 0.0, 0.01, 0.0, 0.0, 0.0, 0.02, 0.0, 0.0, 0.01, 0.01, 0.0, 0.01, 0.01, 0.01, 0.0, 0.0, 0.01, 0.01, 0.0, 0.01, 0.01, 0.01, 0.01, 0.0, 0.01, 0.01, 0.01, 0.04, 0.01, 0.01, 0.02, 0.1, 0.04, 0.38, 0.21, 0.08, 1.13, 1.41, 1.14, 0.02, 0.0, 0.04, 0.03, 0.01, 0.01, 0.08, 0.07, 0.03, 0.06, 0.08, 0.32, 0.36, 0.03, 0.43, 0.02, 0.01, 0.01, 0.0, 0.01, 0.0, 0.01, 0.02, 0.01, 0.74, 0.78, 0.76, 0.03, 0.02, 0.01, 0.0, 0.0, 0.01, 0.01, 0.0, 0.0, 0.01, 0.02, 0.02, 0.01, 0.0, 0.0, 0.0, 0.0, 0.0, 0.01, 0.01, 0.01, 0.0, 0.0, 0.0, 0.0, 0.0, 0.0, 0.0, 0.0, 0.0, 0.0, 0.03, 0.04, 0.03, 0.0, 0.0, 0.0, 0.0, 0.0, 0.0, 0.0, 0.0], "other_optical_frequencies_cm-1": [], "highest_polar_longitudinal_frequency_cm-1": 622}, "ground_state": {"method": "r²SCAN", "program": "dft", "energy_above_hull_meV_per_atom": 2, "magnetic_order": "none"}, "notes_on_the_results": {"notes": ["Of the 9.00 that the ions add to the mean permittivity, 1.41 comes from the vibration at 287 cm⁻¹ (kinetic energy 78% O and 20% Y), 1.14 from that at 294 cm⁻¹ (67% O and 31% Y) and 1.13 from that at 284 cm⁻¹ (68% O and 27% Y). The lowest vibration that adds 0.1 or more is at 272 cm⁻¹ (59% Y, 27% O and 14% Lu), and adds 0.38. The polar vibrations' mean frequency, weighted by what each adds and taken over inverse squares, is 307 cm⁻¹. That leaves out those under 153 cm⁻¹, which together add only 0.09.", "The lowest optical vibration's kinetic energy is 74% Lu and 21% Y, and the highest one's 97% O."]}, "run_times": {"this_property": ["r²SCAN DFPT Γ-point phonons, permittivity and Born charges with their ground state (40 atoms, 3×3×3 k-mesh, further k-points of its own for the field's response): 16 min on 16 vCPUs (Intel Xeon)."]}}